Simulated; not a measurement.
{"reaction": "Si(CH3)3(OCH3) + HOSiH2OSiH2OH → Si(CH3)3(OSiH2OSiH2OH) + CH3OH", "site": "HOSiH2OSiH2OH stands for a pair of neighbouring silanols. The surface is silica.", "what": "Exchange. It was sought as a relay, in which the first OH binds to the molecule's centre and gives its H to the second OH, which gives its own to the ligand.", "about": "In area-selective deposition, unwanted growth often starts at a few sites or flaws of the surface that should stay bare. This is one first reaction at such a site, of a precursor, a fragment of one, an inhibitor, a co-reactant or a by-product. The second reactant is a small molecule that stands for one site of a surface, and its other groups only cap the bonds that would go on into the solid. It's free in the gas, so it lacks the solid's stiffness, crowding and neighbouring sites, and a cap that bends round and binds can set a value or a trend. Each molecule is taken as a monomer, though some dimerise, as many of Al's do. The entropies and rates are those of two free molecules, so they don't give a chance of sticking to a surface. The reaction was listed by rule, so the same pair may react faster in another way, and its molecules may never have been made. A complex may be held by a cap, and needn't be the lowest. Formulas show which atoms were joined at the start, and no multiple bonds.", "method": {"program": "PySCF 2.15.1, in Gaussian basis sets with density fitting. Elements beyond Kr have scalar-relativistic core potentials, and lighter ones no relativity.", "search": "The learned potential OrbMol-v2 searched each molecule's shapes, conformers and spins. It sought the path from random guesses with the bonds half made, and by drawing the free molecules together, and followed each saddle down on both sides. Isomers of one complex are taken to interconvert freely.", "structures": "The lowest few forms of each molecule and the lowest path's saddles were relaxed in ωB97X-D3(BJ), in def2-TZVP with def2-SVP on C and H. So were that path's intermediates, and the reactants' complex and the deepest one where the potential binds them by over 34 kJ/mol, in one whole spin. That functional also gave the harmonic vibrations (by finite differences), the dipoles, the Mayer bond orders and the Hirshfeld charges, whose free atoms are spherical, spin-restricted Hartree–Fock ones.", "energies": "Single points on those structures in def2-TZVPD, with no counterpoise correction. ωB97M-V is the main method, and each molecule has the spin that is lowest in it. Open shells are unrestricted, and so is a singlet saddle, pair's complex or molecule with a partly filled d shell, where ωB97X-D3(BJ) finds that lower. Those states were tested for stability only in that functional, from which the others start. The d⁰ molecules of Cr, Ru and Os were tested too, unless a doubt says otherwise, but are taken as open shells only where all four functionals prefer that by 8 kJ/mol or more, since exact exchange favours it. Other singlet molecules are restricted and untested. r²SCAN has no exact exchange, and usually puts barriers too low. Spin–orbit coupling is left out, but for the levels of free O, OH and halogen atoms, which are from separate first-order PBE0 runs in our DFT code.", "CCSD(T)": "On restricted Hartree–Fock orbitals with a frozen core, in def2-TZVPP, plus MP2's change on going to def2-QZVPP. It isn't extrapolated to a complete basis. Transition metals' outer s and p shells, and the d shells of Ga to Br and In to I, are correlated in these valence bases with no counterpoise correction, which overbinds their saddles and complexes (by up to 26 kJ/mol, or 39%, in a few tests in MP2).", "thermal_terms": "Ideal gases at 1 bar, of rigid rotors with unscaled harmonic vibrations, each in one conformer. The entropy of modes under about 100 cm⁻¹ is damped by Grimme's formula. All the methods share these terms.", "rates": "Transition-state theory from the free reactants over each saddle, with Eckart's tunnelling. That is in series with their meeting, as hard spheres 5 Å across, and with the products' parting, by detailed balance with such a meeting (or for a single product, with its falling apart at kT/h). They're forward rates, in the limit of high pressure, with any complex in a steady state. An error of 10 kJ/mol changes one eightfold at 300 °C. The shared entropies' error can be tenfold too, and isn't in the spread."}, "known_errors": ["Against measurements on small molecules, ωB97M-V missed three of our five marks. Its reaction enthalpies are off by 7 kJ/mol on average (8%) in 27 cases with no transition metal, which passed, and by 20 (24%) in 14 with one, which missed. Its 16 rates of abstraction are off threefold on average, which passed. Its 12 other rates are off twentyfold, and their changes between like cases by 106%, which missed. The worst are its only two of transition metals: Ti(NMe2)4 with NH3 is ten million times too slow, for no known reason, and Fe(CO)4 with H2, which changes spin, 20,000 times too fast. Its 20 activation energies are off by 7 kJ/mol (42%), which missed. In that order CCSD(T), which lacks that Ti case, is off by 6%, 16%, elevenfold, eightfold and 21%. Four more cases have no calculated rate. Nearly all the rates are of silanes and germanes, and none is of Mo, W, Ru, Rh or Ir, nor of an exchange between centres, a silylation, an addition to an oxo or a transfer of O.", "In 47 random cases with a rate, most of them small, a separate search from other random starts gave one over ten times higher in 1 (2%), by 300,000 times, and over ten times lower in 2.", "DFT refines only the potential's lowest saddle for a stage, unless that fails. ", "No site's model was checked against a measurement on a surface. So a small difference between two sites may be chance."], "molecules": {"Si(CH3)3(OCH3)": {"spin": "singlet", "reacting_bonds": ["Si–O 1.66 Å, order 1.12"], "charges_e": ["Si +0.43"], "dipole_D": 1.14, "symmetry_number": 1}, "HOSiH2OSiH2OH": {"spin": "singlet", "reacting_bonds": ["H–O 0.97 Å, order 0.93", "H–O 0.96 Å, order 0.94"], "dipole_D": 2.44, "symmetry_number": 1}, "Si(CH3)3(OSiH2OSiH2OH)": {"spin": "singlet", "reacting_bonds": ["Si–O 1.66 Å, order 1.02", "H–O 0.96 Å, order 0.93"], "charges_e": ["Si +0.45"], "dipole_D": 2.82, "symmetry_number": 1}, "CH3OH": {"spin": "singlet", "reacting_bonds": ["H–O 0.96 Å, order 0.98"], "dipole_D": 1.78, "symmetry_number": 1}}, "reaction_enthalpy_at_298_K_kJ_mol": {"ωB97M-V": -21.6, "PW6B95-D3(BJ)": -25.8, "PBE0-D3(BJ)": -23.9, "r²SCAN-D4": -21.2, "CCSD(T)": -20.8, "range": "5.0 kJ/mol, 22% of their mean size", "signs": "agree"}, "of_which_zero_point_kJ_mol": 1.8, "reaction_entropy_at_298_K_J_mol_K": -24.1, "ωB97M-V_reaction_free_energy_at_1_bar_kJ_mol": {"100 °C": -12.4, "200 °C": -9.5, "300 °C": -6.6, "400 °C": -3.6}, "paths": [{"whole_spin": "singlet", "tries": 128, "path": "The lowest found. A lower one may exist.", "stages": [{"saddle_between": "the reactants' complex and the products' complex, by descents on the potential, whose saddle is like this one", "imaginary_mode_cm-1": "168i", "enthalpy_over_the_free_reactants_at_298_K_kJ_mol": {"ωB97M-V": 108.4, "PW6B95-D3(BJ)": 111.5, "PBE0-D3(BJ)": 105.1, "r²SCAN-D4": 101.1, "range": "10.4 kJ/mol, 10% of their mean size", "signs": "agree"}, "of_which_zero_point_kJ_mol": 7.9, "entropy_at_298_K_J_mol_K": -234.9, "parting": ["Si–O 1.83 Å, order 0.68", "H–O 1.51 Å, order 0.22", "H–O 1.48 Å, order 0.28"], "forming": ["Si–O 2.29 Å, order 0.32", "H–O 1.04 Å, order 0.74", "H–O 1.05 Å, order 0.75"], "charge_on_the_first_reactants_atoms_e": 0.27, "structure_Å": "C 0.00 0.00 0.00; H 0.78 -0.01 -0.77; H -0.99 -0.10 -0.46; H 0.05 0.94 0.57; O 0.19 -1.09 0.92; Si 1.62 -1.04 2.07; C 0.65 0.01 3.31; H 1.28 0.18 4.20; H -0.27 -0.49 3.65; H 0.37 1.01 2.93; C 1.81 -2.68 2.92; H 1.69 -2.57 4.01; H 1.03 -3.38 2.57; H 2.78 -3.13 2.69; C 3.04 0.08 1.62; H 2.86 0.60 0.67; H 3.19 0.85 2.40; H 3.97 -0.49 1.50; O 0.26 -3.29 -0.30; H 0.10 -1.99 0.41; Si 0.41 -3.20 -1.95; H 0.42 -4.57 -2.54; H -0.75 -2.43 -2.47; O 1.80 -2.42 -2.27; Si 2.98 -1.97 -1.18; H 3.25 -0.53 -1.46; H 4.20 -2.75 -1.52; O 2.43 -2.24 0.30; H 1.24 -3.12 0.06"}], "lowest_complexes_found": [{"what": "the products' complex", "enthalpy_over_the_free_reactants_at_298_K_kJ_mol": {"ωB97M-V": -64.7, "PW6B95-D3(BJ)": -66.3, "PBE0-D3(BJ)": -68.4, "r²SCAN-D4": -67.1, "range": "3.7 kJ/mol, 6% of their mean size", "signs": "agree"}, "entropy_at_298_K_J_mol_K": -183.5, "parting": ["Si–O 3.81 Å, order 0.00", "H–O 3.11 Å, order 0.00", "H–O 2.90 Å, order 0.00"], "forming": ["Si–O 1.68 Å, order 0.95", "H–O 0.97 Å, order 0.94", "H–O 0.98 Å, order 0.88"], "charge_on_the_first_reactants_atoms_e": 0.15}, {"what": "the reactants' complex", "enthalpy_over_the_free_reactants_at_298_K_kJ_mol": {"ωB97M-V": -47.0, "PW6B95-D3(BJ)": -44.8, "PBE0-D3(BJ)": -50.3, "r²SCAN-D4": -49.6, "range": "5.5 kJ/mol, 11% of their mean size", "signs": "agree"}, "entropy_at_298_K_J_mol_K": -185.7, "parting": ["Si–O 1.69 Å, order 0.90", "H–O 0.97 Å, order 0.89", "H–O 0.97 Å, order 0.91"], "forming": ["Si–O 3.56 Å, order 0.04", "H–O 1.84 Å, order 0.06", "H–O 3.13 Å, order 0.00"], "charge_on_the_first_reactants_atoms_e": 0.18}]}], "rates": {"°C": [100, 200, 300, 400], "log10_rate_constant_cm3_per_molecule_and_s": {"ωB97M-V": [-33.8, -30.5, -28.2, -26.6], "PW6B95-D3(BJ)": [-34.3, -30.8, -28.5, -26.9], "PBE0-D3(BJ)": [-33.4, -30.1, -27.9, -26.4], "r²SCAN-D4": [-32.8, -29.7, -27.6, -26.1], "range": [1.5, 1.1, 0.9, 0.8]}, "ωB97M-V_log10_chance_per_collision": [-24.3, -21.0, -18.8, -17.3], "ωB97M-V_limited_at_300_°C_by": "a saddle", "ωB97M-V_tunnelling_factor_at_the_highest_saddle": [1.0, 1.0, 1.0, 1.0]}, "doubts": ["Only paths on which the neighbouring OH passes the proton on were sought here, and the direct one may be lower."], "run_times": ["search over shapes, conformers and spins, with the learned potential OrbMol-v2, 4 runs (6 to 23 atoms): 12 to 169 s each on 4 vCPUs (AMD EPYC, Intel Xeon).", "ωB97X-D3(BJ) relaxations and vibrations, and single points in four functionals, in PySCF, 2 runs (11 to 18 atoms): 267 to 464 s each on 8 vCPUs (AMD EPYC).", "ωB97X-D3(BJ) relaxations and vibrations, and single points in four functionals, in PySCF (23 atoms): 1,354 s on 16 vCPUs (AMD EPYC).", "ωB97X-D3(BJ) relaxations and vibrations, and single points in four functionals, in PySCF (6 atoms): 31 s on 4 vCPUs (AMD EPYC).", "search for a reaction's path, with the learned potential OrbMol-v2, 2 runs (29 atoms): 910 to 1,177 s each on 16 vCPUs (AMD EPYC, Intel Xeon).", "ωB97X-D3(BJ) saddle search and vibrations, and single points in four functionals, in PySCF (29 atoms): 2,501 s on 16 vCPUs (AMD EPYC).", "ωB97X-D3(BJ) relaxation of a complex, its vibrations, and single points in four functionals, in PySCF, 2 runs (29 atoms): 2,772 to 2,862 s each on 16 vCPUs (AMD EPYC).", "CCSD(T) in a triple-zeta basis, and MP2 in that and a quadruple-zeta one, in PySCF (18 atoms): 2,697 s on 16 vCPUs (AMD EPYC).", "CCSD(T) in a triple-zeta basis, and MP2 in that and a quadruple-zeta one, in PySCF (11 atoms): 599 s on 8 vCPUs (AMD EPYC).", "CCSD(T) in a triple-zeta basis, and MP2 in that and a quadruple-zeta one, in PySCF (23 atoms): 4,394 s on 32 vCPUs (AMD EPYC).", "CCSD(T) in a triple-zeta basis, and MP2 in that and a quadruple-zeta one, in PySCF (6 atoms): 21 s on 4 vCPUs (AMD EPYC)."]}